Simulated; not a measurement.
{"series": "Wet etching by water, with 3 further water molecules: Si–OH, with OH or OSiH₃ on the centre", "what_changes": "the number of OSiH₃ groups on the centre", "about": "These values are gathered from the members' own records, and the series may have further members that aren't given here. A pair of members is compared in the methods that have both. The methods disagree on it if two put it in opposite orders, each by more than any stated margin, and it's otherwise too close to tell if one is within that margin. Signs are counted likewise. A percentage is null where the mean size is within the margin. Agreement between methods doesn't show that they're right.", "quantities": [{"quantity": "the free-energy barrier at 25 °C, in kJ/mol, as the largest rise from the separate reactants, their complex or an intermediate", "methods_and_checks": ["Each cluster is a free molecule, whose name gives the bond that breaks after a dash, or as atoms 1 and 2 of its SMILES, and one step's rate isn't a film's etch rate. The functionals' values are def2-TZVPD single points by PySCF 2.15.1, in SMD water unless another continuum is named, on B3LYP-D4's structures, which a learned potential proposed, and with B3LYP-D4's vibrations. Any CCSD(T) is Psi4 1.11's DLPNO, with MP2's correction to the basis limit and ωB97M-V's solvation. The separate reactants are the cluster alone, and the etchant with its waters, each at 1 mol/L but for water, which is pure. Every method's barrier is along the path whose top is the lowest found by ωB97M-V, though it may start from a minimum beside that path, and every method's highest free energy is on that same path, which needn't be the lowest by the other methods. These calculations missed their check against measurements. ωB97M-V's barriers are 13 kJ/mol (17%) off on average for molecules in water, and order 49 of 53 clearly different pairs rightly, but its differences are about as far off as the measured ones are large. Against films' etch rates it's 27 kJ/mol (30%) off for Si, Ge and their compounds, and 44 (54%) too low for metals' oxides. It orders only 24 of 35 clear pairs of films rightly, and wrongly makes nitride faster than silica in dilute HF, and Ge slower than Si in H₂O₂."], "members": [{"member": "Si(OH)₃–OH", "note": "Associative.", "ωB97M-V": 93.1, "PBE0-D3(BJ)": 88.0, "r²SCAN-D4": 80.0, "LC-ωPBE-D3(BJ)": 92.5, "CCSD(T)": 101.2, "ωB97M-V in C-PCM": 98.7}, {"member": "Si(OSiH₃)(OH)₂–OH", "note": "Associative.", "ωB97M-V": 84.8, "PBE0-D3(BJ)": 79.2, "r²SCAN-D4": 71.0, "LC-ωPBE-D3(BJ)": 83.9, "CCSD(T)": 94.7, "ωB97M-V in C-PCM": 92.1}, {"member": "Si(OSiH₃)₂(OH)–OH", "note": "Associative.", "ωB97M-V": 89.9, "PBE0-D3(BJ)": 85.6, "r²SCAN-D4": 77.5, "LC-ωPBE-D3(BJ)": 89.4, "ωB97M-V in C-PCM": 96.6}, {"member": "Si(OSiH₃)₃–OH", "note": "Associative.", "ωB97M-V": 81.7, "PBE0-D3(BJ)": 77.0, "r²SCAN-D4": 68.4, "LC-ωPBE-D3(BJ)": 81.0, "ωB97M-V in C-PCM": 87.0}], "agreement": {"margin": 4.0, "all methods": {"on_each_member's_sign": {"agree": 4, "disagree": 0}, "on_each_pair's_order": {"agree": 4, "disagree": 0, "too_close_to_tell": 2}}, "PBE0-D3(BJ) against ωB97M-V": {"on_each_member's_sign": {"agree": 4, "disagree": 0}, "on_each_pair's_order": {"agree": 4, "disagree": 0, "too_close_to_tell": 2}, "mean_difference": -4.93, "mean_absolute_difference_as_percent_of_the_mean_size": 5.6, "mean_absolute_difference_in_changes_between_members_as_percent_of_their_mean_size": 10.9}, "r²SCAN-D4 against ωB97M-V": {"on_each_member's_sign": {"agree": 4, "disagree": 0}, "on_each_pair's_order": {"agree": 4, "disagree": 0, "too_close_to_tell": 2}, "mean_difference": -13.1, "mean_absolute_difference_as_percent_of_the_mean_size": 15.1, "mean_absolute_difference_in_changes_between_members_as_percent_of_their_mean_size": 11.2}, "LC-ωPBE-D3(BJ) against ωB97M-V": {"on_each_member's_sign": {"agree": 4, "disagree": 0}, "on_each_pair's_order": {"agree": 4, "disagree": 0, "too_close_to_tell": 2}, "mean_difference": -0.675, "mean_absolute_difference_as_percent_of_the_mean_size": 0.8, "mean_absolute_difference_in_changes_between_members_as_percent_of_their_mean_size": 3.3}, "ωB97M-V in C-PCM against ωB97M-V": {"on_each_member's_sign": {"agree": 4, "disagree": 0}, "on_each_pair's_order": {"agree": 4, "disagree": 0, "too_close_to_tell": 2}, "mean_difference": 6.22, "mean_absolute_difference_as_percent_of_the_mean_size": 7.1, "mean_absolute_difference_in_changes_between_members_as_percent_of_their_mean_size": 18.1}, "CCSD(T) against ωB97M-V": {"on_each_member's_sign": {"agree": 2, "disagree": 0}, "on_each_pair's_order": {"agree": 1, "disagree": 0}, "mean_difference": 9.0, "mean_absolute_difference_as_percent_of_the_mean_size": 10.1, "mean_absolute_difference_in_changes_between_members_as_percent_of_their_mean_size": 21.7}}}, {"quantity": "the path's highest free energy above the separate reactants at 25 °C, in kJ/mol", "methods_and_checks": ["Each cluster is a free molecule, whose name gives the bond that breaks after a dash, or as atoms 1 and 2 of its SMILES, and one step's rate isn't a film's etch rate. The functionals' values are def2-TZVPD single points by PySCF 2.15.1, in SMD water unless another continuum is named, on B3LYP-D4's structures, which a learned potential proposed, and with B3LYP-D4's vibrations. Any CCSD(T) is Psi4 1.11's DLPNO, with MP2's correction to the basis limit and ωB97M-V's solvation. The separate reactants are the cluster alone, and the etchant with its waters, each at 1 mol/L but for water, which is pure. Every method's barrier is along the path whose top is the lowest found by ωB97M-V, though it may start from a minimum beside that path, and every method's highest free energy is on that same path, which needn't be the lowest by the other methods. These calculations missed their check against measurements. ωB97M-V's barriers are 13 kJ/mol (17%) off on average for molecules in water, and order 49 of 53 clearly different pairs rightly, but its differences are about as far off as the measured ones are large. Against films' etch rates it's 27 kJ/mol (30%) off for Si, Ge and their compounds, and 44 (54%) too low for metals' oxides. It orders only 24 of 35 clear pairs of films rightly, and wrongly makes nitride faster than silica in dilute HF, and Ge slower than Si in H₂O₂."], "members": [{"member": "Si(OH)₃–OH", "ωB97M-V": 93.1, "PBE0-D3(BJ)": 88.0, "r²SCAN-D4": 80.0, "LC-ωPBE-D3(BJ)": 92.5, "CCSD(T)": 101.2, "ωB97M-V in C-PCM": 98.7}, {"member": "Si(OSiH₃)(OH)₂–OH", "ωB97M-V": 84.8, "PBE0-D3(BJ)": 79.2, "r²SCAN-D4": 71.0, "LC-ωPBE-D3(BJ)": 83.9, "CCSD(T)": 94.7, "ωB97M-V in C-PCM": 92.1}, {"member": "Si(OSiH₃)₂(OH)–OH", "ωB97M-V": 89.9, "PBE0-D3(BJ)": 85.6, "r²SCAN-D4": 77.5, "LC-ωPBE-D3(BJ)": 89.4, "ωB97M-V in C-PCM": 96.6}, {"member": "Si(OSiH₃)₃–OH", "ωB97M-V": 81.7, "PBE0-D3(BJ)": 77.0, "r²SCAN-D4": 68.4, "LC-ωPBE-D3(BJ)": 81.0, "ωB97M-V in C-PCM": 87.0}], "agreement": {"margin": 4.0, "all methods": {"on_each_member's_sign": {"agree": 4, "disagree": 0}, "on_each_pair's_order": {"agree": 4, "disagree": 0, "too_close_to_tell": 2}}, "PBE0-D3(BJ) against ωB97M-V": {"on_each_member's_sign": {"agree": 4, "disagree": 0}, "on_each_pair's_order": {"agree": 4, "disagree": 0, "too_close_to_tell": 2}, "mean_difference": -4.93, "mean_absolute_difference_as_percent_of_the_mean_size": 5.6, "mean_absolute_difference_in_changes_between_members_as_percent_of_their_mean_size": 10.9}, "r²SCAN-D4 against ωB97M-V": {"on_each_member's_sign": {"agree": 4, "disagree": 0}, "on_each_pair's_order": {"agree": 4, "disagree": 0, "too_close_to_tell": 2}, "mean_difference": -13.1, "mean_absolute_difference_as_percent_of_the_mean_size": 15.1, "mean_absolute_difference_in_changes_between_members_as_percent_of_their_mean_size": 11.2}, "LC-ωPBE-D3(BJ) against ωB97M-V": {"on_each_member's_sign": {"agree": 4, "disagree": 0}, "on_each_pair's_order": {"agree": 4, "disagree": 0, "too_close_to_tell": 2}, "mean_difference": -0.675, "mean_absolute_difference_as_percent_of_the_mean_size": 0.8, "mean_absolute_difference_in_changes_between_members_as_percent_of_their_mean_size": 3.3}, "ωB97M-V in C-PCM against ωB97M-V": {"on_each_member's_sign": {"agree": 4, "disagree": 0}, "on_each_pair's_order": {"agree": 4, "disagree": 0, "too_close_to_tell": 2}, "mean_difference": 6.22, "mean_absolute_difference_as_percent_of_the_mean_size": 7.1, "mean_absolute_difference_in_changes_between_members_as_percent_of_their_mean_size": 18.1}, "CCSD(T) against ωB97M-V": {"on_each_member's_sign": {"agree": 2, "disagree": 0}, "on_each_pair's_order": {"agree": 1, "disagree": 0}, "mean_difference": 9.0, "mean_absolute_difference_as_percent_of_the_mean_size": 10.1, "mean_absolute_difference_in_changes_between_members_as_percent_of_their_mean_size": 21.7}}}]}